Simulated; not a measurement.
{"formula": "PbPaF7", "space_group": "P2_1/m", "property": "Bader charges", "method": {"name": "r²SCAN, with Bader's analysis of the density", "program": "our DFT code", "known_error": "In our tests on over 100 crystals, our DFT code's and VASP's mean charges of an element differed by 0.01 e in the median, and by about 0.3 e at most, in perchlorates, where our DFT code's match a calculation with all the electrons."}, "notes": ["A Bader charge is not an oxidation state: in a salt it's usually smaller, and in an alloy it also counts how the atoms share the space.", "Our own script averages the atoms' charges, and gives any maximum of the density on a bond between two like atoms of a non-metal or metalloid to those atoms.", "The values leave out spin–orbit coupling.", "The remaining notes are on the crystal's structure and ground state.", "Few compounds of Pa have been made, so a missing competing phase is likelier than usual.", "Where empty 5f levels set the gap, that in r²SCAN can be far narrower than a hybrid functional's, and we haven't tested it against measurement.", "With spin–orbit coupling a gap in r²SCAN is usually too narrow, so it needn't be nearer the real one than the gap without."], "structure": {"cell": {"a": 5.064, "b": 7.592, "c": 7.054, "beta": 93.43}, "sites": [["Pb", "2e", 0.0151, 0.25, 0.3029], ["Pa", "2e", 0.4677, 0.25, 0.7889], ["F", "2e", 0.1323, 0.25, 0.9612], ["F", "2e", 0.6216, 0.25, 0.5109], ["F", "2e", 0.6397, 0.25, 0.0864], ["F", "4f", 0.1952, 0.066, 0.6436], ["F", "4f", 0.3007, 0.5168, 0.1948]], "relaxed_in": "r²SCAN", "starting_structure": "a guess, made by putting other elements into another crystal's structure, and relaxing or resizing it with learned potentials"}, "values": {"mean_charges_e": {"Pb": 1.7, "Pa": 3.3, "F": -0.71}, "mean_basin_volumes_Å3": {"Pb": 20.6, "Pa": 15.1, "F": 14.2}}, "ground_state": {"method": "r²SCAN", "program": "our DFT code", "energy_above_hull_meV_per_atom": 0, "magnetic_order": "none"}, "run_times": {"this_property": ["Our DFT code, r²SCAN single point with Bader charges (18 atoms, 144 k-points): 16 s on 16 vCPUs (Intel Xeon)."]}}